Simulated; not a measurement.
{"formula": "Ca2Ni6GeC", "space_group": "R-3m", "property": "orbital make-up of the electronic states", "method": {"name": "r²SCAN, with Löwdin's projections of the states", "program": "our DFT code", "known_error": "In our tests on 61 crystals, our DFT code and VASP agreed within 0.05 eV on a centre and 1 point on a share nine times in ten, but another choice of orbitals often changes a share by 10 to 60% of itself, and typically moves a centre by 0.1 eV, or by 0.3 for an early metal's d and 0.7 for a metal's p."}, "notes": ["Our DFT code projects the states on free atoms' orbitals, made orthogonal by Löwdin's method, and our own script averages over energy, so counts and shares are approximate.", "A shell's centre is the mean energy of the middle 80% of its filled states, over all its element's atoms, and its marks are the means around their 10% and 90% points. Its count includes its share of the bonds, so a formally empty shell has one too.", "Energies are from the Fermi level, and states are counted down to −12 eV, or −17 for Ge 4s, Ge 4p and C 2p. A shell may have gaps between its marks, so its centre is a mean and needn't be a level. Weight in a distant band can pull a mark far out, and the centre too.", "Densities of states are of both spins, and are converged to about 5%, except beside narrow peaks and in dips. Those at the Fermi level are averaged over about 0.1 eV, so beside a steep edge they take in its tail.", "The rest of the states lies in shells that aren't named, such as most elements' outer s, or in no orbital, as between the atoms. Most metals' empty p shells aren't projected on, so their neighbours' counts and shares take in part of that weight.", "The empty d shell of Ca is projected on for the shares, and not for the counts.", "The d shell of Ca is wide enough to take in part of the neighbours' states, so its weight at the Fermi level can be too high."], "values": {"filled_shells": {"Ni 3d": {"electrons_per_atom": 8.9, "centre_eV": -2.0, "lower_mark_eV": -3.7, "upper_mark_eV": -0.9}, "Ge 4s": {"electrons_per_atom": 1.5, "centre_eV": -9.78, "lower_mark_eV": -10.1, "upper_mark_eV": -6.0}, "Ge 4p": {"electrons_per_atom": 3.6, "centre_eV": -3.71, "lower_mark_eV": -5.6, "upper_mark_eV": -1.3}, "C 2p": {"electrons_per_atom": 3.6, "centre_eV": -5.65, "lower_mark_eV": -6.8, "upper_mark_eV": -2.0}}, "states_at_the_fermi_level_per_eV_per_atom": 0.41, "mean_states_per_eV_per_atom_in_ranges_from_the_fermi_level": {"−1.5 to 0 eV": 1.29, "−0.3 to 0 eV": 0.32, "0 to 0.3 eV": 0.66, "0 to 1.5 eV": 0.41}, "shares_at_the_fermi_level_percent": {"Ni 3d": 65, "Ge 4p": 11, "Ca 3d": 7, "C 2p": 4, "the rest": 13}, "states_at_the_fermi_level_per_eV_per_atom_of_its_element": {"Ca 3d": 0.15, "Ni 3d": 0.44, "Ge 4s": 0.008, "Ge 4p": 0.44, "C 2p": 0.15}}, "structure": {"cell": {"a": 5.292, "c": 17.186}, "sites": [["Ca", "6c", 0, 0, 0.283], ["Ni", "18h", 0.156, 0.844, 0.1116], ["Ge", "3a", 0, 0, 0], ["C", "3b", 0, 0, 0.5]], "relaxed_in": "r²SCAN", "starting_structure": "a guess, made by putting other elements into another crystal's structure, and relaxing or resizing it with learned potentials"}, "ground_state": {"method": "r²SCAN", "program": "our DFT code", "energy_above_hull_meV_per_atom": 0, "magnetic_order": "none"}, "notes_on_the_results": {"notes": ["Within 1.5 eV of the Fermi level the density of states, per eV and atom and averaged over about 0.1 eV, is highest (2.47) at the lower end of that range. Within 1.5 eV of the Fermi level it is lowest (0.26) at the upper end of that range."]}, "run_times": {"this_property": ["Our DFT code, r²SCAN single point with density of states, 2 runs (10 atoms, 8×8×8 k-mesh, 15×15×15 k-mesh for the density of states): 21 to 24 s each on 16 vCPUs (AMD EPYC).", "Of these, the runs added for the analysis of the shells (methods run: r²SCAN) used 6.4 vCPU-minutes.", "Of these, the runs added for the analysis of the Fermi level (methods run: r²SCAN) used 5.6 vCPU-minutes.", "A calculation may also rest on runs that weren't added for it."]}}